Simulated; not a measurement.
{"property": "segregation of a dopant, solute or vacancy to a planar fault", "host": "SiC", "host_structure": "4H", "fault": "double Shockley stacking fault (6,2) on (0 0 0 1)", "guest": "V on a site of Si, at a charge of +1", "series": ["Guests on sites of Si at the double Shockley stacking fault (6,2) on (0 0 0 1) in 4H-SiC"], "definition": "A segregation energy is that of the cell with the guest at a site, less that with it at the reference, 14.2 Å from the fault's middle. A negative one means that the fault binds the guest. The fault's numbers are Zhdanov's, counted towards the Si face. The cell has a uniform background of opposite charge, and no free carriers. The record is for this charge alone, which needn't be the stable one. The fault is polar: in r²SCAN an electron's potential energy steps by −0.258 eV across it, as the height rises towards the cation face. So a positive guest lies 0.258 eV higher anywhere above the fault, until free carriers screen the step. Its energies are shifted to count from the crystal on the other side, with the repeated cell's own field taken out. Every method takes r²SCAN's step, so they agree more than they otherwise would. The perfect crystal has two unlike sites, and the reference is the lower, which is cubic. Far from the fault the hexagonal one lies 0.015 eV higher in r²SCAN, and that much of such a site's energy isn't the fault's doing.", "method": "r²SCAN in VASP 6.6.1, with plane waves and PAW, in a fixed periodic cell of 288 sites, in which the faults lie 30 Å apart and the guest 10.7 Å from its images. The learned potential PET-MAD, which knows no charge, relaxed 24 starts, with the guest or its neighbours pushed off each site. r²SCAN relaxed every atom, from each ideal site, shaken and without symmetry. It took the PAW files C, Si and V_sv, and our own optimiser moved the atoms. Any Bader charges are critic2's, on VASP's grid, and any moments are within the PAW spheres. The plane waves had a cutoff of 500 eV, with Gaussian smearing of 0.01 eV, and energies are taken to zero width. The k-mesh was 2×2×1, shifted off Γ. Each final structure was run with and without spin, unless it had closed shells and a gap of over 0.4 eV, and the lower state kept. HSE06 and PBEsol repeated the main sites as single points on r²SCAN's structures, at 500 and 500 eV. The structures were scaled by 1.001 for PBEsol, which brings the pure host to that functional's own volume. HSE06 began from r²SCAN's spin, at the one k-point (¼, ¼, ¼) and with a coarser grid for the orbitals, and its energies add r²SCAN's change from those to its own mesh and grid. There is no spin–orbit coupling, and no vibration or temperature. Neighbours are listed out to 2.30 Å, or to 1.22 times the nearest one's distance if that is more. The clean fault's and the perfect crystal's values are from smaller cells, with their own meshes and cutoffs. VASP's warning BRMIX is harmless where it comes from starting a charged cell with neutral atoms' densities.", "known_errors": "No segregation energy has been checked against a measurement. Wider or longer cells moved ten guests' energies by 0.003 eV (3%) on average, and at most by 0.019. A search with about three times the starts, and harder shakes, changed one of 32 cases drawn at random by over 0.01 eV: an interstitial H, by 0.08. None of those guests had a lone pair. Any checks and tests that are quoted were made in another program, our DFT code, on like cells. On 33 cases in semiconductors, the two programs' segregation energies differed on average by 0.005 eV (2%) in r²SCAN and 0.004 (2%) in HSE06, and at most by 0.04 of 1.5 eV.", "segregation_energy_on_the_site_nearest_the_fault's_middle_eV": {"r2SCAN": 0.082, "HSE06": 0.07, "PBEsol": 0.058}, "agreement": "The methods agree on the sign. They span 0.024, or 34% of their mean size.", "lowest_site_near_the_fault": {"height_ang": -3.46, "segregation_energy_eV": {"r2SCAN": 0.037, "HSE06": 0.022, "PBEsol": 0.017}}, "sites": [{"height_ang": -0.95, "segregation_energy_eV": {"r2SCAN": 0.082, "HSE06": 0.07, "PBEsol": 0.058}, "r2SCAN": {"without_the_guest": {"stacking": "cubic", "neighbours_ang": "3 C at 1.883, 1 C at 1.888"}, "neighbours_ang": "4 C at 1.920", "move_off_the_site_ang": 0.0, "bader_charge_e": 1.7, "gap_on_a_mesh_that_misses_the_band_edges_eV": 1.18}}, {"height_ang": 1.57, "segregation_energy_eV": {"r2SCAN": 0.144, "HSE06": 0.134, "PBEsol": 0.117}, "r2SCAN": {"without_the_guest": {"stacking": "cubic", "neighbours_ang": "3 C at 1.883, 1 C at 1.888"}, "neighbours_ang": "4 C at 1.920", "move_off_the_site_ang": 0.0, "bader_charge_e": 1.7, "gap_on_a_mesh_that_misses_the_band_edges_eV": 1.11}}, {"height_ang": -3.46, "segregation_energy_eV": {"r2SCAN": 0.037, "HSE06": 0.022, "PBEsol": 0.017}, "r2SCAN": {"without_the_guest": {"stacking": "cubic", "neighbours_ang": "3 C at 1.883, 1 C at 1.888"}, "neighbours_ang": "4 C at 1.921", "move_off_the_site_ang": 0.0, "bader_charge_e": 1.7, "gap_on_a_mesh_that_misses_the_band_edges_eV": 1.23}}, {"height_ang": 4.08, "segregation_energy_eV": {"r2SCAN": 0.208}, "r2SCAN": {"without_the_guest": {"stacking": "cubic", "neighbours_ang": "4 C at 1.884"}, "neighbours_ang": "4 C at 1.920", "move_off_the_site_ang": 0.0, "bader_charge_e": 1.7, "gap_on_a_mesh_that_misses_the_band_edges_eV": 1.06}}, {"height_ang": -13.53, "segregation_energy_eV": {"r2SCAN": 0.015}, "r2SCAN": {"without_the_guest": {"stacking": "hexagonal", "neighbours_ang": "3 C at 1.885, 1 C at 1.892"}, "neighbours_ang": "1 C at 1.910, 3 C at 1.924", "move_off_the_site_ang": 0.0, "bader_charge_e": 1.7, "gap_on_a_mesh_that_misses_the_band_edges_eV": 1.23}}, {"height_ang": 14.15, "role": "the reference", "stands_at_eV": 0.258, "r2SCAN": {"without_the_guest": {"stacking": "cubic", "neighbours_ang": "4 C at 1.883"}, "neighbours_ang": "3 C at 1.922, 1 C at 1.930", "move_off_the_site_ang": 0.04, "bader_charge_e": 1.7, "gap_on_a_mesh_that_misses_the_band_edges_eV": 1.14}}], "clean_fault_r2SCAN": {"energy_mJ_per_m2": -1.0, "expansion_along_the_normal_ang": -0.014, "volume_for_each_site_ang3": 10.31}, "perfect_crystal_r2SCAN": {"space_group": "P6_3mc (186)", "unstrained_cell_to_which_the_indices_refer": {"a_ang": 3.076, "b_ang": 3.076, "c_ang": 10.071, "alpha": 90.0, "beta": 90.0, "gamma": 120.0}, "bulk_modulus_at_fixed_shape_and_sites_GPa": 228, "unstrained_gap_on_its_own_denser_mesh_eV": 2.61}, "structures_r2SCAN": {"about": "The atoms are those nearest the guest, in Å from it, with z along the fault's normal.", "cell_ang": [[9.228, -5.328, 0.0], [0.0, 10.655, 0.0], [-1.538, 0.888, 30.199]], "at_a_height_of_-0.95_ang": ["V 0.000 0.000 0.000", "C 1.567 -0.905 -0.640", "C -1.567 -0.905 -0.639", "C 0.000 1.809 -0.639", "C 0.000 0.000 1.923", "Si 1.562 2.675 0.012", "Si 3.097 0.016 0.012", "Si -1.535 -2.690 0.012", "Si 1.535 -2.690 0.012", "Si -3.097 0.016 0.012", "Si -1.562 2.674 0.012", "Si 1.536 -0.887 -2.549", "Si -1.561 0.901 2.528", "Si 1.562 0.901 2.529", "Si 0.000 -1.803 2.528", "Si -1.537 -0.887 -2.549", "Si 0.000 1.774 -2.549"], "at_the_reference": ["V 0.000 0.000 0.000", "C 1.582 -0.913 -0.601", "C 0.000 1.826 -0.600", "C -1.582 -0.913 -0.600", "C 0.001 0.000 1.930", "Si 1.546 -0.892 -2.507", "Si -1.548 -0.892 -2.507", "Si -0.001 1.787 -2.507", "Si 3.100 0.014 0.051", "Si -1.539 -2.692 0.051", "Si 1.538 -2.692 0.051", "Si -3.101 0.014 0.051", "Si -1.562 2.678 0.051", "Si 1.562 2.679 0.051", "C -0.001 0.001 -3.106", "Si 0.001 -1.801 2.563", "Si -1.559 0.900 2.563", "Si 1.560 0.900 2.563"]}, "run_times": ["r²SCAN relaxation of the perfect crystal, in VASP (8 atoms): 614 s on 16 vCPUs (AMD EPYC).", "r²SCAN relaxation of a fault, with single points of it and of the perfect crystal, in VASP, 2 runs (24 to 40 atoms): 540 to 1,242 s each on 32 vCPUs (AMD EPYC).", "a search of a guest's sites and forms on the learned potential PET-MAD (288 atoms): 102 s on 16 vCPUs (Intel Xeon).", "r²SCAN runs of the wide cell without a guest, in VASP, 2 runs (288 atoms): 1,260 to 5,371 s each on 32 vCPUs (AMD EPYC, Intel Xeon).", "r²SCAN relaxation and single point of a guest at one site, in VASP, 6 runs (288 atoms): 4,570 to 10,810 s each on 32 vCPUs (AMD EPYC).", "HSE06 single points on r²SCAN's structures, in VASP, 4 runs (288 atoms): 2,631 to 9,065 s each on 32 vCPUs (AMD EPYC).", "PBEsol search for the perfect crystal's volume, in VASP (8 atoms): 41 s on 16 vCPUs (AMD EPYC).", "PBEsol single points on r²SCAN's structures, in VASP, 4 runs (288 atoms): 551 to 912 s each on 32 vCPUs (AMD EPYC)."]}